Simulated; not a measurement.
{"material": "Cm ScAl₃N₄(010) [wurtzite (11-20)] on I4/mcm TlSe(110)", "family": "junctions of semiconductors and insulators", "design": {"substrate": "TlSe", "film": "ScAl3N4", "fit": 1}, "method": "One abrupt interface between two stoichiometric slabs in vacuum, at 0 K, with the film strained to the substrate. Indices are on the axes of each space group's standard setting. Each crystal was relaxed beforehand in r²SCAN+rVV10 in VASP. The learned potential PET-MAD ranked its faces and endings, and with D3 chose the arrangement, and but for magnetic metals and some other magnets set the film's thinning and inner displacements and each slab's far face, which DFT holds as they are. r²SCAN+rVV10 in our DFT code (PAW, 480 eV, dipole correction) relaxed up to 6 Å on each side of the interface, and the same atoms of each slab alone, for up to three pairs of endings. The values are those of the pair with the highest work of separation less the cost of its two cuts, which is the potential's less what the bare slabs gain in DFT. Band edges are those of the unstrained bulk crystals in HSE06, plus any spin–orbit shift from r²SCAN in VASP, lined up by the atoms' potentials in each slab's middle, and followed to the interface along any field there.", "check_against_measurements": {"summary": "The valence offsets were compared with published measurements on 103 pairs, whatever face was measured, and the conduction offsets on 40, many of them derived from measured gaps. They were 0.91 and 0.93 eV off (root mean square). Half of the valence offsets were within 0.38 eV, but 19 missed by over 1 eV, and the worst by 3.9 eV. Sorted afterwards, those with a face that is said to be made neutral by a partly filled plane, or with a warning of a field, did no better than predicting no change, and those with a gap of over 6 eV were about 1.2 eV off. The work and the dipole are unchecked. About a fifth of the library was added after this comparison: most of its magnets, ordered alloys and semimetals, every crystal of over 24 atoms, and those with Pr, Nd or a noble gas.", "properties": {"valence offset": {"bar": "missed, with a mean error in a change of 0.92 eV, against a bar of 0.35 and 1.76 for predicting no change", "least_change_taken_as_resolved": "0.95 eV"}, "conduction offset": {"bar": "missed, with a mean error in a change of 0.70 eV, against a bar of 0.35 and 1.42 for predicting no change", "least_change_taken_as_resolved": "0.95 eV"}}}, "known_limit": "Our DFT code often warns that a k-mesh, which is shifted off Γ, lacks the crystal's symmetry. For 107 bulk crystals with that warning, the HSE06 gaps were within 0.1 eV of VASP's. Its effect on the slabs is untested.", "warnings": ["Spin–orbit coupling may close or invert TlSe's gap, which these edges don't allow for, so they may be out by a few tenths of an eV.", "ScAl₃N₄ is a small ordered cell, which stands for a crystal whose mixed atoms are usually disordered. Its gap and band edges may differ from a random one's by a few tenths of an eV.", "Nothing tests how far the two crystals would react in time, or whether this interface could be grown. Other faces, endings or oxygen contents can give very different values."], "caution": "Some of these results are doubtful; see the notes after them.", "substrate": {"formula": "TlSe", "space_group": "I4/mcm", "lattice_lengths_A": [8.043, 8.043, 7.039], "face": "(110)", "cells_in_the_ending": 1, "outer_planes_before_relaxing": "Tl, Se at 0.8 Å, Tl₂Se₂ at 2.8 Å (the cut goes through a plane of Tl₂, and leaves it partly filled, with Tl)", "on_the_relaxed_bare_face": "each element's outermost atom lies at a depth of 0.0 Å for Tl and 0.5 Å for Se", "hse06_gap_eV": 0.52, "r2scan_rvv10_gap_without_spin_orbit_coupling_eV": 0.17, "spin_orbit_coupling_included": true, "bare_ionisation_energy_eV": 4.45, "bare_electron_affinity_eV": 3.92}, "film": {"formula": "ScAl3N4", "space_group": "Cm", "lattice_lengths_A": [11.554, 3.202, 5.592], "face": "(010)", "cells_in_the_ending": 1, "outer_planes_before_relaxing": "ScAl₃N₄, ScAl₃N₄ at 1.6 Å", "on_the_relaxed_bare_face": "each element's outermost atom lies at a depth of 0.0 Å for Sc, 0.1 Å for N and 0.5 Å for Al", "note": "The lattice lengths are the unstrained crystal's, and the bare levels the strained film's.", "hse06_gap_eV": 5.04, "r2scan_rvv10_gap_without_spin_orbit_coupling_eV": 4.23, "spin_orbit_coupling_included": false, "bare_ionisation_energy_eV": 6.07, "bare_electron_affinity_eV": 1.03}, "fit": "2 cells of ScAl₃N₄(010) on 3 of TlSe(110), with [001] along [1-10], in 120.1 Å² and 288 atoms; the film is strained by +4.4% and +1.7% in the plane and −1.7% along its normal", "values": {"valence_offset_eV": -1.61, "conduction_offset_eV": 2.91, "work_of_separation_J_per_m2": 0.49, "shortest_distance_across_A": 2.58, "interface_dipole_eV": 0.02, "alignment": "straddling (type I), with the lower conduction edge in TlSe and the higher valence edge in TlSe"}, "standard_errors": {}, "definitions": {"valence_offset_eV": "The film's valence edge less the substrate's.", "conduction_offset_eV": "The film's conduction edge less the substrate's.", "work_of_separation_J_per_m2": "The energy to part the interface into two relaxed slabs, with the film still strained.", "shortest_distance_across_A": "The shortest distance between an atom of the substrate and one of the film.", "interface_dipole_eV": "How far joining raises the film's levels against the substrate's, from where a common vacuum level puts them."}, "search": ["the learned potential PET-MAD, with D3's dispersion, relaxed 32 placings, and has a work of separation of 0.51 J/m² for this one", "TlSe ends, before relaxing and in one cell of its face, in Tl, Se at 0.8 Å, Tl₂Se₂ at 2.8 Å (the cut goes through a plane of Tl₂, and leaves it partly filled, with Tl)", "ScAl₃N₄ ends, before relaxing and in one cell of its face, in ScAl₃N₄, ScAl₃N₄ at 1.6 Å", "ScAl₃N₄'s indices are on its ordered cell's axes, and its (010) is the (11-20) face of its parent wurtzite"], "other_endings": [], "bonding": "shortest distance across 2.58 Å (N–Tl, the film's atom first); contacts within 1.17 times their covalent radii and 0.7 Å of both atoms' shortest: Al–Se 0.8 per nm² at 2.69 Å, Al–Tl 1.7 per nm² at 2.75–2.82 Å, Sc–Se 0.8 per nm² at 2.98 Å, Sc–Tl 0.8 per nm² at 3.05 Å", "structure": {"cell_A": [[-9.672, 5.985, 0.0], [-0.721, -11.971, 0.0], [0.0, 0.0, 56.0]], "symbols": "Tl Se Tl Tl Se Se Se Tl Tl Se Tl Tl Se Se Se Tl Tl Se Tl Tl Se Se Se Tl Tl Se Tl Tl Se Se Se Tl Tl Se Tl Tl Se Se Se Tl Tl Se Tl Tl Se Se Se Tl Tl Se Tl Tl Se Se Se Tl Tl Se Tl Tl Se Se Se Tl Tl Se Tl Tl Se Se Se Tl Tl Se Tl Tl Se Se Se Tl Tl Se Tl Tl Se Se Se Tl Tl Se Tl Tl Se Se Se Tl Sc Al Al Al N N N N Sc Al Al Al N N N N Sc Al Al Al N N N N Sc Al Al Al N N N N Sc Al Al Al N N N N Sc Al Al Al N N N N Sc Al Al Al N N N N Sc Al Al Al N N N N Sc Al Al Al N N N N Sc Al Al Al N N N N Sc Al Al Al N N N N Sc Al Al Al N N N N Sc Al Al Al N N N N Sc Al Al Al N N N N Sc Al Al Al N N N N Sc Al Al Al N N N N Sc Al Al Al N N N N Sc Al Al Al N N N N Sc Al Al Al N N N N Sc Al Al Al N N N N Sc Al Al Al N N N N Sc Al Al Al N N N N Sc Al Al Al N N N N Sc Al Al Al N N N N", "substrate_atoms": 96, "positions_from_the_learned_potential_A": [[-0.97, -1.59, 7.27], [-9.08, 1.48, 7.74], [-0.51, -5.88, 9.76], [-5.06, -3.1, 9.77], [-6.06, -0.56, 9.8], [-2.49, -2.45, 9.84], [-9.11, 1.49, 11.82], [-2.78, -4.49, 12.68], [-0.93, -1.5, 12.68], [-4.27, -1.5, 13.48], [-5.2, -2.99, 15.52], [-10.03, -0.0, 15.52], [-1.17, -3.41, 15.52], [-7.37, 0.42, 15.52], [-4.27, -1.5, 17.57], [-0.93, -1.5, 18.37], [-2.78, -4.49, 18.37], [-9.11, 1.5, 19.16], [-10.03, -0.0, 21.21], [-5.2, -2.99, 21.21], [-6.01, -0.42, 21.21], [-2.53, -2.57, 21.21], [-9.11, 1.5, 23.25], [-2.78, -4.45, 24.13], [-0.93, -1.54, 23.96], [-4.36, -1.55, 24.98], [-5.27, -2.97, 27.11], [-9.87, -0.12, 27.02], [-1.05, -3.49, 27.04], [-7.26, 0.43, 27.07], [-4.03, -1.64, 29.05], [-2.78, -4.28, 29.31], [-4.67, -7.58, 7.27], [-3.12, -10.49, 7.74], [-3.49, 0.11, 9.76], [-8.05, 2.88, 9.77], [-9.04, 5.43, 9.8], [-6.2, -8.43, 9.84], [-2.42, 1.49, 11.82], [-5.76, 1.5, 12.68], [-4.63, -7.48, 12.68], [-7.25, 4.49, 13.48], [-8.18, 2.99, 15.52], [-3.34, 0.0, 15.52], [-4.88, -9.4, 15.52], [-1.4, -11.55, 15.52], [-7.25, 4.49, 17.57], [-4.63, -7.48, 18.37], [-5.76, 1.5, 18.37], [-2.42, 1.5, 19.16], [-3.34, 0.0, 21.21], [-8.18, 2.99, 21.21], [-9.71, -6.41, 21.21], [-6.24, -8.56, 21.21], [-2.42, 1.5, 23.25], [-5.76, 1.52, 23.97], [-4.61, -7.43, 23.97], [-7.3, 4.51, 24.87], [-8.07, 2.95, 26.89], [-3.28, -0.04, 26.86], [-4.79, -9.44, 26.84], [-1.35, -11.53, 26.77], [-7.72, -7.31, 28.82], [-5.32, 2.38, 29.45], [-7.66, -1.59, 7.27], [-6.1, -4.5, 7.74], [-7.19, -5.88, 9.76], [-2.08, -9.09, 9.77], [-3.08, -6.54, 9.8], [-9.18, -2.45, 9.84], [-6.13, -4.5, 11.82], [-9.47, -4.49, 12.68], [-7.61, -1.5, 12.68], [-1.29, -7.48, 13.48], [-2.21, -8.98, 15.52], [-7.05, -5.99, 15.52], [-7.86, -3.41, 15.52], [-4.38, -5.56, 15.52], [-1.29, -7.48, 17.57], [-7.61, -1.5, 18.37], [-9.47, -4.49, 18.37], [-6.12, -4.49, 19.16], [-7.05, -5.99, 21.21], [-2.21, -8.98, 21.21], [-3.02, -6.41, 21.21], [-9.22, -2.57, 21.21], [-6.12, -4.49, 23.25], [-9.49, -4.42, 23.92], [-7.62, -1.44, 24.11], [-1.23, -7.39, 24.86], [-2.12, -8.92, 26.89], [-7.03, -5.82, 26.74], [-7.88, -3.37, 27.44], [-4.4, -5.52, 26.71], [-1.2, -7.68, 29.03], [-0.37, -0.56, 29.47], [-7.7, 2.28, 48.73], [-5.67, -8.52, 48.17], [-5.48, -5.47, 48.27], [-7.73, -0.96, 48.22], [-5.76, 1.86, 48.44], [-6.55, -6.94, 48.34], [-8.55, -2.52, 48.61], [-8.66, 0.58, 48.34], [-3.17, -6.75, 47.1], [-9.89, 0.47, 46.96], [-0.45, -2.25, 47.01], [-7.86, -6.99, 46.96], [-1.14, -7.23, 46.97], [-1.48, -4.0, 46.96], [-8.24, 3.42, 47.1], [-9.13, -5.56, 46.92], [-7.7, 2.22, 45.47], [-5.43, -8.59, 45.34], [-5.59, -5.29, 45.38], [-7.49, -1.02, 45.35], [-5.67, 1.69, 45.38], [-6.67, -7.01, 45.37], [-8.55, -2.62, 45.45], [-8.8, 0.41, 45.36], [-3.21, -6.78, 43.83], [-9.9, 0.37, 43.83], [-0.41, -2.31, 43.83], [-7.83, -7.03, 43.83], [-1.18, -7.3, 43.83], [-1.46, -4.04, 43.83], [-8.21, 3.38, 43.83], [-9.16, -5.6, 43.83], [-7.69, 2.2, 42.25], [-5.42, -8.61, 42.25], [-5.6, -5.31, 42.25], [-7.47, -1.04, 42.25], [-5.66, 1.67, 42.25], [-6.66, -7.03, 42.25], [-8.57, -2.6, 42.25], [-8.79, 0.39, 42.25], [-3.21, -6.78, 40.68], [-9.9, 0.37, 40.68], [-0.41, -2.31, 40.68], [-7.83, -7.03, 40.68], [-1.18, -7.3, 40.68], [-1.46, -4.04, 40.68], [-8.21, 3.38, 40.68], [-9.16, -5.6, 40.68], [-7.69, 2.2, 39.11], [-5.42, -8.61, 39.11], [-5.6, -5.31, 39.11], [-7.47, -1.04, 39.1], [-5.66, 1.67, 39.11], [-6.66, -7.03, 39.1], [-8.57, -2.6, 39.11], [-8.79, 0.39, 39.11], [-3.21, -6.78, 37.53], [-9.9, 0.37, 37.53], [-0.41, -2.31, 37.53], [-7.83, -7.03, 37.53], [-1.18, -7.3, 37.53], [-1.46, -4.04, 37.53], [-8.21, 3.38, 37.53], [-9.16, -5.6, 37.53], [-7.68, 2.21, 35.94], [-5.42, -8.57, 35.97], [-5.6, -5.29, 35.94], [-7.48, -1.05, 35.98], [-5.65, 1.7, 35.98], [-6.67, -7.02, 35.96], [-8.56, -2.63, 35.92], [-8.78, 0.4, 36.02], [-3.2, -6.73, 34.24], [-9.91, 0.39, 34.51], [-0.4, -2.29, 34.44], [-7.86, -6.99, 34.41], [-1.18, -7.28, 34.48], [-1.5, -4.03, 34.43], [-8.21, 3.39, 34.36], [-9.16, -5.55, 34.43], [-7.64, 2.22, 32.73], [-5.45, -8.49, 32.84], [-5.67, -5.19, 32.73], [-7.51, -1.01, 32.84], [-5.62, 1.76, 32.86], [-6.7, -6.96, 32.79], [-8.63, -2.56, 32.63], [-8.78, 0.44, 32.94], [-3.28, -6.74, 30.97], [-0.5, -5.49, 31.76], [-0.31, -2.44, 31.59], [-8.06, -6.93, 31.43], [-1.45, -7.01, 31.66], [-1.37, -3.91, 31.48], [-8.22, 3.44, 31.25], [-9.12, -5.42, 31.38], [-2.87, -0.72, 48.73], [-0.83, -11.52, 48.17], [-0.65, -8.46, 48.27], [-2.9, -3.95, 48.22], [-0.93, -1.13, 48.44], [-1.72, -9.93, 48.34], [-3.72, -5.51, 48.61], [-3.82, -2.41, 48.34], [-8.0, -3.76, 47.1], [-5.05, -2.52, 46.96], [-5.28, 0.74, 47.01], [-3.02, -9.98, 46.96], [-5.98, -4.24, 46.97], [-6.32, -1.0, 46.96], [-3.4, 0.43, 47.1], [-4.3, -8.55, 46.92], [-2.87, -0.77, 45.47], [-10.27, -5.6, 45.34], [-0.75, -8.28, 45.38], [-2.65, -4.02, 45.35], [-0.84, -1.3, 45.38], [-1.84, -10.01, 45.37], [-3.72, -5.61, 45.45], [-3.96, -2.58, 45.36], [-8.05, -3.79, 43.83], [-5.06, -2.62, 43.83], [-5.24, 0.68, 43.83], [-2.99, -10.02, 43.83], [-6.02, -4.31, 43.83], [-6.3, -1.04, 43.83], [-3.37, 0.39, 43.83], [-4.32, -8.59, 43.83], [-2.85, -0.8, 42.25], [-10.26, -5.61, 42.25], [-0.77, -8.3, 42.25], [-2.63, -4.03, 42.25], [-0.82, -1.32, 42.25], [-1.83, -10.02, 42.25], [-3.73, -5.59, 42.25], [-3.96, -2.61, 42.25], [-8.05, -3.79, 40.68], [-5.06, -2.62, 40.68], [-5.24, 0.68, 40.68], [-2.99, -10.02, 40.68], [-6.02, -4.31, 40.68], [-6.3, -1.04, 40.68], [-3.37, 0.39, 40.68], [-4.32, -8.59, 40.68], [-2.85, -0.8, 39.11], [-10.26, -5.61, 39.11], [-0.77, -8.3, 39.11], [-2.63, -4.03, 39.1], [-0.82, -1.32, 39.11], [-1.83, -10.02, 39.1], [-3.73, -5.59, 39.11], [-3.96, -2.61, 39.11], [-8.05, -3.79, 37.53], [-5.06, -2.62, 37.53], [-5.24, 0.68, 37.53], [-2.99, -10.02, 37.53], [-6.02, -4.31, 37.53], [-6.3, -1.04, 37.53], [-3.37, 0.39, 37.53], [-4.32, -8.59, 37.53], [-2.86, -0.8, 35.94], [-10.26, -5.59, 35.98], [-0.75, -8.31, 35.99], [-2.66, -4.04, 35.98], [-0.83, -1.3, 35.98], [-1.83, -10.02, 35.98], [-3.73, -5.63, 35.9], [-3.96, -2.6, 35.97], [-8.05, -3.76, 34.25], [-5.09, -2.58, 34.43], [-5.24, 0.7, 34.42], [-3.03, -9.98, 34.46], [-6.03, -4.28, 34.39], [-6.33, -1.02, 34.44], [-3.37, 0.4, 34.35], [-4.32, -8.53, 34.41], [-2.84, -0.77, 32.71], [-10.26, -5.51, 32.85], [-0.8, -8.24, 32.87], [-2.72, -3.99, 32.84], [-0.82, -1.22, 32.89], [-1.85, -9.96, 32.87], [-3.82, -5.53, 32.62], [-3.97, -2.55, 32.84], [-8.13, -3.69, 30.91], [-5.31, -2.48, 31.48], [-5.15, 0.54, 31.51], [-3.26, -9.92, 31.61], [-6.22, -4.06, 31.34], [-6.24, -0.91, 31.5], [-3.34, 0.48, 31.21], [-4.29, -8.46, 31.35]], "relaxed_positions_A": [[-0.97, -1.59, 7.27], [-9.08, 1.48, 7.74], [-0.51, -5.88, 9.76], [-5.06, -3.1, 9.77], [-6.06, -0.56, 9.8], [-2.49, -2.45, 9.84], [-9.11, 1.49, 11.82], [-2.78, -4.49, 12.68], [-0.93, -1.5, 12.68], [-4.27, -1.5, 13.48], [-5.2, -2.99, 15.52], [-10.03, 0.0, 15.52], [-1.17, -3.41, 15.52], [-7.37, 0.42, 15.52], [-4.27, -1.5, 17.57], [-0.93, -1.5, 18.37], [-2.78, -4.49, 18.37], [-9.11, 1.5, 19.16], [-10.03, 0.0, 21.21], [-5.2, -2.99, 21.21], [-6.01, -0.42, 21.21], [-2.53, -2.57, 21.21], [-9.11, 1.5, 23.25], [-2.78, -4.46, 24.12], [-0.94, -1.55, 24.01], [-4.33, -1.53, 24.93], [-5.25, -2.96, 27.07], [-9.91, -0.1, 26.98], [-1.03, -3.46, 27.03], [-7.27, 0.4, 27.07], [-4.03, -1.64, 29.03], [-2.74, -4.24, 29.3], [-4.67, -7.58, 7.27], [-3.12, -10.49, 7.74], [-3.49, 0.11, 9.76], [-8.05, 2.88, 9.77], [-9.04, 5.43, 9.8], [-6.2, -8.43, 9.84], [-2.42, 1.49, 11.82], [-5.76, 1.5, 12.68], [-4.63, -7.48, 12.68], [-7.25, 4.49, 13.48], [-8.18, 2.99, 15.52], [-3.34, 0.0, 15.52], [-4.88, -9.4, 15.52], [-1.4, -11.55, 15.52], [-7.25, 4.49, 17.57], [-4.63, -7.48, 18.37], [-5.76, 1.5, 18.37], [-2.42, 1.5, 19.16], [-3.34, 0.0, 21.21], [-8.18, 2.99, 21.21], [-9.71, -6.41, 21.21], [-6.24, -8.56, 21.21], [-2.42, 1.5, 23.25], [-5.75, 1.47, 24.03], [-4.63, -7.46, 24.01], [-7.31, 4.47, 24.83], [-8.04, 2.94, 26.92], [-3.28, -0.04, 26.87], [-4.82, -9.44, 26.82], [-1.34, -11.54, 26.72], [-7.7, -7.25, 28.79], [-5.29, 2.42, 29.47], [-7.66, -1.59, 7.27], [-6.1, -4.5, 7.74], [-7.19, -5.88, 9.76], [-2.08, -9.09, 9.77], [-3.08, -6.54, 9.8], [-9.18, -2.45, 9.84], [-6.13, -4.5, 11.82], [-9.47, -4.49, 12.68], [-7.61, -1.5, 12.68], [-1.29, -7.48, 13.48], [-2.21, -8.98, 15.52], [-7.05, -5.99, 15.52], [-7.86, -3.41, 15.52], [-4.38, -5.56, 15.52], [-1.29, -7.48, 17.57], [-7.61, -1.5, 18.37], [-9.47, -4.49, 18.37], [-6.12, -4.49, 19.16], [-7.05, -5.99, 21.21], [-2.21, -8.98, 21.21], [-3.02, -6.41, 21.21], [-9.22, -2.57, 21.21], [-6.12, -4.49, 23.25], [-9.5, -4.4, 23.96], [-7.62, -1.47, 24.17], [-1.22, -7.38, 24.78], [-2.14, -8.91, 26.84], [-7.04, -5.8, 26.65], [-7.89, -3.35, 27.33], [-4.4, -5.54, 26.69], [-1.27, -7.66, 28.99], [-0.34, -0.53, 29.46], [-7.71, 2.27, 48.73], [-5.67, -8.53, 48.17], [-5.49, -5.48, 48.27], [-7.74, -0.97, 48.23], [-5.77, 1.85, 48.44], [-6.56, -6.95, 48.35], [-8.56, -2.53, 48.61], [-8.66, 0.57, 48.35], [-3.17, -6.76, 47.11], [-9.89, 0.46, 46.96], [-0.45, -2.26, 47.01], [-7.86, -7.0, 46.96], [-1.15, -7.24, 46.97], [-1.49, -4.01, 46.96], [-8.24, 3.41, 47.1], [-9.14, -5.57, 46.92], [-7.71, 2.21, 45.47], [-5.44, -8.6, 45.34], [-5.59, -5.3, 45.38], [-7.49, -1.03, 45.35], [-5.68, 1.68, 45.38], [-6.68, -7.02, 45.37], [-8.56, -2.63, 45.45], [-8.8, 0.4, 45.36], [-3.22, -6.79, 43.83], [-9.9, 0.36, 43.83], [-0.41, -2.32, 43.83], [-7.83, -7.04, 43.83], [-1.19, -7.31, 43.83], [-1.47, -4.05, 43.83], [-8.21, 3.37, 43.83], [-9.16, -5.61, 43.83], [-7.69, 2.19, 42.25], [-5.43, -8.62, 42.25], [-5.61, -5.32, 42.25], [-7.47, -1.05, 42.25], [-5.66, 1.66, 42.25], [-6.67, -7.04, 42.25], [-8.57, -2.61, 42.25], [-8.8, 0.38, 42.26], [-3.22, -6.79, 40.68], [-9.9, 0.36, 40.68], [-0.41, -2.32, 40.68], [-7.83, -7.04, 40.68], [-1.19, -7.31, 40.68], [-1.47, -4.05, 40.68], [-8.21, 3.37, 40.68], [-9.16, -5.61, 40.68], [-7.69, 2.19, 39.11], [-5.43, -8.62, 39.11], [-5.61, -5.32, 39.11], [-7.47, -1.05, 39.11], [-5.66, 1.66, 39.11], [-6.67, -7.04, 39.11], [-8.57, -2.61, 39.11], [-8.8, 0.38, 39.11], [-3.22, -6.79, 37.53], [-9.9, 0.36, 37.53], [-0.41, -2.32, 37.53], [-7.83, -7.04, 37.53], [-1.19, -7.31, 37.53], [-1.47, -4.05, 37.53], [-8.21, 3.37, 37.53], [-9.16, -5.61, 37.53], [-7.68, 2.21, 35.94], [-5.42, -8.58, 35.97], [-5.61, -5.31, 35.94], [-7.48, -1.06, 35.98], [-5.66, 1.69, 35.97], [-6.68, -7.03, 35.95], [-8.56, -2.65, 35.92], [-8.78, 0.39, 36.01], [-3.2, -6.74, 34.22], [-9.91, 0.38, 34.51], [-0.41, -2.3, 34.43], [-7.86, -7.0, 34.41], [-1.18, -7.29, 34.48], [-1.51, -4.04, 34.41], [-8.22, 3.37, 34.35], [-9.16, -5.56, 34.42], [-7.65, 2.23, 32.71], [-5.45, -8.49, 32.84], [-5.68, -5.21, 32.73], [-7.52, -1.01, 32.83], [-5.63, 1.76, 32.86], [-6.71, -6.96, 32.79], [-8.64, -2.56, 32.63], [-8.78, 0.45, 32.93], [-3.3, -6.73, 30.97], [-0.51, -5.5, 31.74], [-0.33, -2.42, 31.55], [-8.06, -6.92, 31.43], [-1.44, -7.02, 31.63], [-1.38, -3.91, 31.46], [-8.24, 3.46, 31.23], [-9.11, -5.41, 31.38], [-2.87, -0.73, 48.73], [-0.83, -11.53, 48.17], [-0.65, -8.47, 48.27], [-2.9, -3.96, 48.23], [-0.93, -1.14, 48.44], [-1.72, -9.94, 48.35], [-3.72, -5.52, 48.61], [-3.82, -2.42, 48.35], [-8.01, -3.77, 47.11], [-5.06, -2.53, 46.96], [-5.29, 0.73, 47.01], [-3.03, -9.99, 46.96], [-5.98, -4.25, 46.97], [-6.32, -1.01, 46.96], [-3.41, 0.42, 47.1], [-4.3, -8.56, 46.92], [-2.87, -0.78, 45.47], [-10.27, -5.61, 45.34], [-0.76, -8.29, 45.38], [-2.66, -4.03, 45.35], [-0.84, -1.31, 45.38], [-1.84, -10.02, 45.37], [-3.72, -5.62, 45.45], [-3.97, -2.59, 45.36], [-8.05, -3.8, 43.83], [-5.07, -2.63, 43.83], [-5.25, 0.67, 43.83], [-3.0, -10.03, 43.83], [-6.02, -4.32, 43.83], [-6.31, -1.05, 43.83], [-3.38, 0.38, 43.83], [-4.32, -8.6, 43.83], [-2.86, -0.81, 42.25], [-10.26, -5.62, 42.25], [-0.77, -8.31, 42.25], [-2.64, -4.04, 42.25], [-0.83, -1.33, 42.25], [-1.83, -10.03, 42.25], [-3.74, -5.61, 42.25], [-3.96, -2.62, 42.26], [-8.05, -3.8, 40.68], [-5.07, -2.63, 40.68], [-5.25, 0.67, 40.68], [-3.0, -10.03, 40.68], [-6.02, -4.32, 40.68], [-6.31, -1.05, 40.68], [-3.38, 0.38, 40.68], [-4.32, -8.6, 40.68], [-2.86, -0.81, 39.11], [-10.26, -5.62, 39.11], [-0.77, -8.31, 39.11], [-2.64, -4.04, 39.11], [-0.83, -1.33, 39.11], [-1.83, -10.03, 39.11], [-3.74, -5.61, 39.11], [-3.96, -2.62, 39.11], [-8.05, -3.8, 37.53], [-5.07, -2.63, 37.53], [-5.25, 0.67, 37.53], [-3.0, -10.03, 37.53], [-6.02, -4.32, 37.53], [-6.31, -1.05, 37.53], [-3.38, 0.38, 37.53], [-4.32, -8.6, 37.53], [-2.86, -0.8, 35.93], [-10.26, -5.6, 35.98], [-0.77, -8.32, 35.98], [-2.66, -4.05, 35.97], [-0.83, -1.31, 35.98], [-1.84, -10.03, 35.98], [-3.73, -5.64, 35.9], [-3.96, -2.61, 35.97], [-8.05, -3.75, 34.24], [-5.09, -2.6, 34.43], [-5.25, 0.69, 34.41], [-3.03, -9.99, 34.46], [-6.03, -4.29, 34.4], [-6.33, -1.04, 34.44], [-3.38, 0.38, 34.34], [-4.32, -8.54, 34.41], [-2.84, -0.77, 32.69], [-10.27, -5.51, 32.85], [-0.81, -8.25, 32.86], [-2.73, -3.99, 32.83], [-0.82, -1.22, 32.87], [-1.85, -9.96, 32.86], [-3.83, -5.54, 32.61], [-3.98, -2.55, 32.84], [-8.13, -3.67, 30.91], [-5.32, -2.49, 31.5], [-5.17, 0.56, 31.49], [-3.26, -9.92, 31.61], [-6.23, -4.06, 31.35], [-6.23, -0.91, 31.5], [-3.36, 0.5, 31.19], [-4.29, -8.44, 31.36]], "largest_force_eV_per_A": 0.058}, "notes_on_the_results": {"warnings": ["TlSe's bare levels, and so the dipole, are those of its partly filled plane, and may be far from a real surface's. So may the line-up, where the crystals hardly bond.", "In the slab of ScAl₃N₄, the elements' potentials have shifted from the bulk's by amounts that differ by 0.32 eV, and their mean places its edges.", "The joined cell has rearranged, moving an atom of Tl in TlSe by 2.4 Å, and another search could end elsewhere."]}, "run_times": ["structure search with the learned potential PET-MAD and D3 (288 atoms): 778 s on 16 vCPUs (AMD EPYC).", "r²SCAN+rVV10 potentials and edges of a bulk crystal in our DFT code, 2 runs (8 atoms): 4 to 18 s each on 16 vCPUs (AMD EPYC, Intel Xeon).", "HSE06 band edges of a bulk crystal in our DFT code, 2 runs (8 atoms): 8 to 10 s each on 16 vCPUs (AMD EPYC).", "r²SCAN+rVV10 relaxation of a slab in our DFT code, 3 runs (96 to 288 atoms): 138 to 1,820 s each on 16 vCPUs (Intel Xeon).", "r²SCAN+rVV10 single point of a slab in our DFT code, 3 runs (96 to 288 atoms): 99 to 376 s each on 16 vCPUs (Intel Xeon)."]}